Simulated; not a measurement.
{"material": "perovskite KTaO₃, stress-free", "wanted": "its energy against competing phases", "series": ["perovskite ATaO₃, stress-free: A changes", "perovskite KMO₃, stress-free: M changes"], "method": "Plane-wave PAW DFT in VASP 6.6.1 (a patched build, r10), at 0 K and without spin, in a neutral periodic cell, K₄Ta₄O₁₂. It has a cutoff of 600 eV, mostly the GW potentials, a correction for Pulay stress, and 16 k-points, moved a quarter of a step off Γ. The learned potential PET-MAD searched for distortions from 34 shaken starts, and PBEsol relaxed its lowest minimum. Each functional relaxed the atoms and the lattice itself, and went on downhill wherever a vibration at Γ was unstable, alone or with a strain, whose stiffness was taken from the learned potential. So only distortions with this cell's period were tried. Each other phase has its own search and relaxations, in a cell and on a k-mesh of its own. The ilmenite-type, 4H hexagonal and defect-pyrochlore cells had no test of their vibrations in DFT. HSE06's energies are for the r²SCAN+rVV10 structures, as PBEsol's on a fine k-mesh plus the hybrid's change from it on a coarse one.", "definitions": "A formula unit is that of the undoped host, KTaO₃, with its share of any added or missing atoms. Energies have no zero-point or thermal part, and no surfaces. A cell's framework is the bonds of the cations on Ta's sites, up to 1.3 times each one's mean length. The cell counts as its phase while it keeps most of the ideal framework's bonds, gains few others, and keeps roughly its shape, so it may be tilted, distorted, or rebuilt around a dopant. Coordinations are Hoppe's effective ones.", "known_errors": ["These energies have no check against measurements for such oxides.", "In four cases, finer k-meshes moved these energies by up to 1.5 meV per formula unit (6% of that difference), and HSE06's by up to 4 meV (1% of that one).", "The learned potential slightly favours polar forms. Of the first 135 cells that were searched again from another seed, two ended lower, by 1 and 4 meV per formula unit. "], "the ilmenite-type phase's energy over the perovskite one's, in meV per formula unit": {"r²SCAN+rVV10": 371.9, "PBEsol": 214.1, "LDA": 383.5, "HSE06": 81.5, "methods_agree_on_the_sign": "yes"}, "the 4H hexagonal phase's energy over the perovskite one's, in meV per formula unit": {"r²SCAN+rVV10": 671.9, "PBEsol": 560.4, "LDA": 727.4, "HSE06": 490.8, "methods_agree_on_the_sign": "yes"}, "the defect-pyrochlore phase's energy over the perovskite one's, in meV per formula unit": {"r²SCAN+rVV10": 339.4, "PBEsol": 220.4, "LDA": 344.3, "HSE06": 109.3, "methods_agree_on_the_sign": "yes"}, "each_phase_in_r²SCAN+rVV10": {"perovskite": {"space_group": "Pm-3m", "a_b_c_A": [3.982, 3.982, 3.982], "volume_per_formula_unit_A3": 63.14, "mean_bond_A_and_coordination": {"K": [2.816, 12.0], "Ta": [1.991, 6.0]}, "framework's_bonds": {"ideal": 24, "lost": 0, "new": 0}, "largest_shift_from_an_ideal_site_A": 0.0, "HSE06_gap_eV": 3.58}, "ilmenite-type": {"space_group": "R-3", "a_b_c_A": [5.428, 5.428, 17.615], "volume_per_formula_unit_A3": 74.91, "mean_bond_A_and_coordination": {"K": [2.704, 6.2], "Ta": [1.986, 5.8]}, "framework's_bonds": {"ideal": 12, "lost": 0, "new": 0}, "largest_shift_from_an_ideal_site_A": 0.26, "HSE06_gap_eV": 6.27}, "4H hexagonal": {"space_group": "P2_1", "a_b_c_A": [5.856, 5.818, 9.64], "volume_per_formula_unit_A3": 71.08, "mean_bond_A_and_coordination": {"K": [2.942, 11.5], "Ta": [1.978, 5.6]}, "framework's_bonds": {"ideal": 24, "lost": 0, "new": 0}, "largest_shift_from_an_ideal_site_A": 0.24, "HSE06_gap_eV": 4.04}, "defect-pyrochlore": {"space_group": "Fd-3m", "a_b_c_A": [10.552, 10.552, 10.552], "volume_per_formula_unit_A3": 73.44, "mean_bond_A_and_coordination": {"K": [2.707, 6.0], "Ta": [1.984, 6.0]}, "framework's_bonds": {"ideal": 24, "lost": 0, "new": 0}, "largest_shift_from_an_ideal_site_A": 0.01, "HSE06_gap_eV": 4.9}}, "run_times": ["a search with the learned potential PET-MAD, 4 runs (10 to 20 atoms): 32 to 94 s each on 16 vCPUs (AMD EPYC, Intel Xeon).", "PBEsol permittivity and Born charges by perturbation theory in Quantum ESPRESSO (20 atoms): 1,463 s on 16 vCPUs (AMD EPYC).", "PBEsol forces on displaced atoms in Quantum ESPRESSO, 3 runs (20 atoms): 311 to 466 s each on 16 vCPUs (AMD EPYC)."]}